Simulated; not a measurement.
{"formula": "Sc3Ru2Si3", "space_group": "Cmcm", "property": "orbital make-up of the electronic states", "method": {"name": "r²SCAN, with Löwdin's projections of the states", "program": "our DFT code", "known_error": "In our tests on 61 crystals, our DFT code and VASP agreed within 0.05 eV on a centre and 1 point on a share nine times in ten, but another choice of orbitals often changes a share by 10 to 60% of itself, and typically moves a centre by 0.1 eV, or by 0.3 for an early metal's d and 0.7 for a metal's p."}, "notes": ["Our DFT code projects the states on free atoms' orbitals, made orthogonal by Löwdin's method, and our own script averages over energy, so counts and shares are approximate.", "A shell's centre is the mean energy of the middle 80% of its filled states, over all its element's atoms, and its marks are the means around their 10% and 90% points. Its count includes its share of the bonds, so a formally empty shell has one too.", "Energies are from the Fermi level, and states are counted down to −12 eV, or −17 for Sc 3d and Si 3p. A shell may have gaps between its marks, so its centre is a mean and needn't be a level. Weight in a distant band can pull a mark far out, and the centre too.", "Densities of states are of both spins, and are converged to about 5%, except beside narrow peaks and in dips. Those at the Fermi level are averaged over about 0.1 eV, so beside a steep edge they take in its tail.", "The rest of the states lies in shells that aren't named, such as most elements' outer s, or in no orbital, as between the atoms. Most metals' empty p shells aren't projected on, so their neighbours' counts and shares take in part of that weight.", "The d shell of Sc is wide enough to take in part of the neighbours' states, so its weight in the filled states and at the Fermi level can be too high."], "structure": {"cell": {"a": 4.049, "b": 10.153, "c": 13.088}, "sites": [["Sc", "4c", 0, 0.1461, 0.25], ["Sc", "8f", 0, 0.4232, 0.1145], ["Ru", "8f", 0, 0.2871, 0.5826], ["Si", "4c", 0, 0.834, 0.25], ["Si", "8f", 0, 0.1119, 0.04]], "relaxed_in": "r²SCAN", "starting_structure": "a guess, made by putting other elements into another crystal's structure, and relaxing or resizing it with learned potentials"}, "values": {"filled_shells": {"Sc 3d": {"electrons_per_atom": 1.8, "centre_eV": -1.93, "lower_mark_eV": -5.8, "upper_mark_eV": -0.3}, "Ru 4d": {"electrons_per_atom": 7.5, "centre_eV": -2.62, "lower_mark_eV": -4.9, "upper_mark_eV": -0.8}, "Si 3p": {"electrons_per_atom": 3.0, "centre_eV": -3.2, "lower_mark_eV": -5.6, "upper_mark_eV": -0.9}}, "states_at_the_fermi_level_per_eV_per_atom": 0.36, "mean_states_per_eV_per_atom_in_ranges_from_the_fermi_level": {"−1.5 to 0 eV": 0.73, "−0.3 to 0 eV": 0.44, "0 to 0.3 eV": 0.32, "0 to 1.5 eV": 0.58}, "shares_at_the_fermi_level_percent": {"Sc 3d": 45, "Ru 4d": 27, "Si 3p": 17, "the rest": 11}, "states_at_the_fermi_level_per_eV_per_atom_of_its_element": {"Sc 3d": 0.43, "Ru 4d": 0.38, "Si 3p": 0.16}}, "ground_state": {"method": "r²SCAN", "program": "our DFT code", "energy_above_hull_meV_per_atom": 3, "magnetic_order": "none"}, "notes_on_the_results": {"notes": ["Within 1.5 eV of the Fermi level the density of states, per eV and atom and averaged over about 0.1 eV, is highest (0.95) at −1.25 eV. Within 1.5 eV of the Fermi level it is lowest (0.31) at +0.20 eV."]}, "run_times": {"this_property": ["Our DFT code, r²SCAN single point with density of states (16 atoms, 300 k-points, 1,620-point k-mesh for the density of states): 46 s on 16 vCPUs (AMD EPYC)."]}}